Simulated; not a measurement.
{"property": "migration barrier, by several methods", "host": "GaP", "host_structure": "zinc-blende", "defect": "interstitial He", "charge": 0, "unpaired_electrons": 0, "definition": "The highest point of the lowest path that was found on which the guest can travel without end in at least one direction, counted from the defect's lowest form (a form is a relaxed local minimum), at a fixed charge and spin. As for diffusion in equilibrium, the path needn't pass through that form, though a guest that starts there has to get out of it first. The guest may take a host atom's site while that atom stays beside it (within 3.3 Å for the lowest form, unless the path has a lower one, and about 4.7 Å on the way, or 0.3 Å more in the larger cell). It leaves out the energy to form the defect, and any trapping at others. That path is r²SCAN's, for travel in all three dimensions. Only this charge was tried. It needn't be the stable one at a given Fermi level.", "in_every_method": "The structures are r²SCAN's, in fixed supercells on the host's r²SCAN lattice, and the other methods' values are at those. A method shares the doubts of those that it builds on. There is no zero-point, thermal or spin–orbit term, and the two functionals have no added dispersion term. The values are for supercells with no spin polarisation, and a state with opposite moments on two parts of the defect can be lower.", "check_against_measurements": "The measured barriers were of guests and vacancies, mostly in silicon, all under 2.1 eV, and none of a halogen. RPA+ and CCSD(T) came no nearer than r²SCAN. The search can miss a lower form or path, which no later method would mend, and a measured barrier can include trapping or be along a harder direction.", "methods": [{"method": "r²SCAN", "program": "dft", "how": "Plane-wave PAW DFT, on the host's r²SCAN lattice, with the supercell fixed and all atoms free. Forms were relaxed from many starts and joined by climbing-image elastic bands, in r²SCAN at 420 eV, in 64 sites with 2×2×2 k-points. The search then went on from its low forms and hops in 216 sites with one mean-value k-point. In all it took 39 relaxations and 10 bands in r²SCAN. r²SCAN's barrier is from single points on the deciding structures, at 520 eV with 2×2×2 k-points. Those runs were made earlier, and aren't among the times below.", "known_error": "It missed 20 measured barriers in covalent semiconductors by 0.11 eV on average (at worst 0.75 too low).", "barrier_eV": 0.78}, {"method": "HSE06", "program": "dft", "how": "r²SCAN's value, plus the change from r²SCAN to HSE06 in self-consistent single points, in 64 sites at 520 eV with 2×2×2 k-points.", "known_error": "It missed 20 measured barriers in covalent semiconductors by 0.14 eV on average (at worst 0.76 too low).", "barrier_eV": 0.75}, {"method": "RPA+ on r²SCAN's orbitals", "program": "dft", "how": "r²SCAN's value, plus the change from r²SCAN to exact exchange with random-phase correlation and a local short-range correction, evaluated once on r²SCAN's orbitals. That is for the whole cell of 64 sites at 500 eV, without the cores' correlation, at the one k-point (½, ½, 0).", "known_error": "It missed 19 measured barriers in covalent semiconductors by 0.11 eV on average (at worst 0.78 too low). Another k-point moved its change by up to 0.24 eV in a test with a small gap, and by 0.03 or less in four others.", "barrier_eV": 0.78, "each_run_with_its_scf": ["11.1 minutes on 32 vCPUs, with 18 GiB", "14.1 minutes on 32 vCPUs, with 18 GiB"]}, {"method": "RPA+ on HSE06's orbitals", "program": "dft", "how": "HSE06's value, plus the change from HSE06 to exact exchange with random-phase correlation and a local short-range correction, evaluated once on HSE06's orbitals. That is for the whole cell of 64 sites at 500 eV, without the cores' correlation, at the one k-point (½, ½, 0).", "known_error": "It missed 20 measured barriers in covalent semiconductors by 0.11 eV on average (at worst 0.77 too low). Other k-points moved its change by up to 0.05 eV in five hops in Si and Ge.", "barrier_eV": 0.78, "each_run_with_its_scf": ["15.8 minutes on 32 vCPUs, with 23 GiB", "20.0 minutes on 32 vCPUs, with 23 GiB"]}, {"method": "CCSD(T) embedded in RPA+", "program": "dft", "how": "The value in RPA+ on HSE06's orbitals, plus the change when coupled cluster with singles, doubles and perturbative triples replaces it for 66 electrons on and around 1 He, 3 P and 4 Ga, in the same cell and at the same k-point. It keeps about 8 to 11 virtual natural orbitals for each occupied one, with an MP2 correction for more. The rest of the crystal stays in RPA+.", "known_error": "It missed 20 measured barriers in covalent semiconductors by 0.11 eV on average (at worst 0.73 too low). A larger region or more virtual orbitals moved it by up to 0.03 eV in five simple closed-shell hops.", "doubts": ["Some of these results are doubtful; see the notes after them."], "barrier_eV": 0.78, "each_run_with_its_scf_and_rpa": ["53.7 minutes on 32 vCPUs, with 42 GiB", "52.6 minutes on 32 vCPUs, with 42 GiB"], "notes_on_the_results": {"doubts": ["The region's orbitals weren't clearly set apart from the rest in both structures, so the two regions may not be alike."]}}], "warnings_in_those_runs": {"correlation_precision": "With these settings, the correlated method runs partly below double precision."}, "structures": {"about": "r²SCAN's places in the smaller cell, in Å, of the atoms near the change, at the minimum and then at the saddle, where like atoms are paired by nearness. The saddle needn't lie beside the minimum, so the arrows needn't show a single hop, and an atom's periodic image may be nearer to the guest than the place that is shown. A star marks CCSD(T)'s region.", "unit_cell_ang": [[5.451, 0.0, 0.0], [0.0, 5.451, 0.0], [0.0, 0.0, 5.451]], "supercell_ang": [[0.0, 0.0, 10.902], [10.902, 0.0, 0.0], [0.0, 10.902, 0.0]], "atoms": ["He* 0.00 0.00 0.00 → 0.72 -0.72 -0.72", "P* 2.74 0.00 0.00 → 2.78 0.05 0.05", "P* 0.00 -2.74 0.00 → -0.05 -2.78 0.05", "P* 0.00 0.00 -2.74 → -0.05 0.05 -2.78", "Ga* -1.39 -1.39 -1.39 → -1.41 -1.40 -1.40", "Ga* 1.39 1.39 -1.39 → 1.40 1.41 -1.40", "Ga* 1.39 -1.39 1.39 → 1.40 -1.40 1.41", "Ga* -1.39 1.39 1.39 → -1.35 1.35 1.35", "P 0.00 0.00 2.73 → 0.01 -0.01 2.72", "P 0.00 2.74 0.00 → 0.01 2.72 -0.01", "P -2.74 0.00 0.00 → -2.72 -0.01 -0.01"]}, "run_times": ["r²SCAN single point, in the DFT code, 2 runs (65 atoms): 18 to 19 s each on 16 vCPUs (AMD EPYC).", "HSE06 single point, in the DFT code, 2 runs (65 atoms): 186 to 219 s each on 16 vCPUs (AMD EPYC).", "RPA+ single point on r²SCAN's orbitals, in the DFT code, 2 runs (65 atoms): 668 to 846 s each on 32 vCPUs (AMD EPYC).", "RPA+ single point on HSE06's orbitals, in the DFT code, 2 runs (65 atoms): 946 to 1,204 s each on 32 vCPUs (AMD EPYC).", "CCSD(T) within RPA+ single point on HSE06's orbitals, in the DFT code, 2 runs (65 atoms): 3,158 to 3,223 s each on 32 vCPUs (AMD EPYC)."]}